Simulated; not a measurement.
{"formula": "CmB3O6", "space_group": "C2/c", "property": "magnetic ordering temperature, exchange couplings and magnons", "method": {"name": "r²SCAN fit to collinear orders' energies, with a classical Monte Carlo", "program": "The DFT code and UppASD 6.0.2", "known_error": "Our tests had too few crystals with such spins to give its error."}, "notes": ["These values belong to the calculated collinear order, which may well not be the real one, and another order would have others.", "The couplings are from the energies of collinear orders, with the relaxed crystal held. 16 runs were made, in cells of up to 40 atoms. The k-meshes have 24 to 45 points.", "The Curie–Weiss temperature is much rougher than an ordering temperature, and can have the wrong sign where couplings compete.", "With the same couplings, quantum spins S would have mean-field and Curie–Weiss temperatures (S + 1)/S times as large as these classical ones.", "The remaining notes are on the crystal's structure and ground state.", "Nearly all the compounds of Cm from which the hull is built are copies of like elements' compounds, so a missing competing phase is likelier than usual.", "The gap in r²SCAN is typically 20 to 30% too narrow, by our tests.", "With spin–orbit coupling a gap in r²SCAN is usually too narrow, so it needn't be nearer the real one than the gap without.", "r²SCAN can choose the wrong magnetic order, or give one to a crystal that really has none."], "caution": "Some of these results are doubtful; see the notes after them.", "structure": {"cell": {"a": 9.788, "b": 8.096, "c": 6.351, "beta": 126.61}, "sites": [["Cm", "4e", 0, 0.2011, 0.25], ["B", "4e", 0, 0.7791, 0.25], ["B", "8f", 0.2256, 0.4335, 0.085], ["O", "8f", 0.1019, 0.3131, 0.9929], ["O", "8f", 0.1054, 0.112, 0.7115], ["O", "8f", 0.2005, 0.411, 0.5027]], "relaxed_in": "r²SCAN", "starting_structure": "a guess, made by putting other elements into another crystal's structure, with its cell estimated from like compounds, by learned potentials and a fit to DFT's volumes"}, "values": {"neel_temperature_K": null}, "ground_state": {"method": "r²SCAN", "program": "dft", "energy_above_hull_meV_per_atom": 16, "magnetic_order": "antiferromagnetic"}, "notes_on_the_results": {"notes": ["Because of the f moments of Cm, none of the figures below is given as a value.", "They are fitted to E = −Σ J e·e over pairs of unit vectors, so a positive J favours parallel spins. There are 7 couplings, out to 7.3 Å, which take in those of longer bonds. Of the couplings, 2 are too small to tell from none, and taken as none. The fit misses the energies by 0.01 meV per spin, where those energies span 1.8 meV per spin. The spins are Cm 7.0 μB, by the orders' net moments. Spin–orbit coupling is left out, and the functional describes the f moments of Cm badly, so what follows may be far from the truth.", "The chief couplings in meV, each with the first atom's number of such neighbours and how their spins lie: Cm–Cm −0.86 (2 at 4.02 Å, opposed), +0.04 (2 at 4.55 Å, opposed), −0.01 (2 at 5.79 Å, opposed), +0.01 (4 at 6.35 Å, parallel), 0.00 (4 at 6.60 Å, parallel).", "All of one atom's couplings add up to: Cm +1.70 meV. In such a sum each counts as positive where it favours this order. In the model, parallel spins lie 1.7 meV per spin above this order, with the structure held.", "Cooled in UppASD, the model ends in another collinear order, 0.02 meV per spin below this order. That gain is 1.8% of the cooled state's energy. In that state the Cm–Cm pairs at 4.55 Å that are opposed in this order have a mean cosine of +1.00, and the Cm–Cm pairs at 6.35 Å that are parallel in this order have a mean cosine of −1.00.", "In a classical Monte Carlo (UppASD) the cooled state orders at 0.86 K, against 6.7 K in mean field. That state isn't the collinear order that was calculated. Its couplings of over a twentieth of the strongest join the spins only into chains. The Monte Carlo's figure then rests on what little holds the order together, and on the shape of the sample that was simulated, so it isn't given as a value. Whether and where the real crystal orders would also depend on quantum fluctuations and on the anisotropy, which is left out. The Curie–Weiss temperature is −6.3 K for these classical spins.", "The remaining notes are on the crystal's structure and ground state.", "The crystal lies 16 meV per atom above another structure of this formula, one built by analogy with a form of NdB₃O₆, in space group Pnma."]}, "run_times": {"this_property": ["r²SCAN single point, 2 runs (20 atoms, 45 k-points, spin-polarised): 38 to 54 s each on 4 vCPUs (Intel Xeon).", "r²SCAN single point, 14 runs (40 atoms, spin-polarised): from 13 s to 70 s (both of those: 32 k-points) on 16 vCPUs, summing to 7.3 min.", "UppASD, classical Heisenberg Monte Carlo temperature scan with the model's ground state (2 spins and 14 couplings per cell, supercells of some thousands of spins): 19 s on 16 vCPUs (Intel Xeon).", "Together these used 2.1 vCPU-hours."]}}